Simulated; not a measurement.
{"reaction": "OsO4 + HCHO → OsO2(HCOO)(OH)", "what": "[3+2] addition in the gas: the H–HCO bond of HCHO splits between two oxo ligands, which reduces the Os.", "abbreviations": {"HCOO": "formate"}, "about": "One reaction of two uncharged molecules in the gas. The first is a precursor for atomic layer or chemical vapour deposition, a fragment of one or the product of its earlier exchanges, and the other a co-reactant, etchant, by-product or radical that it may meet. Such reactions run where doses overlap, and are only analogues of those on a surface. The reaction was listed by rule, so the same pair may react faster in another way, and its molecules may never have been made. Each is taken as a monomer, though some, such as BH3 and many of Al's, dimerise. Formulas show which atoms are joined, and no multiple bonds.", "method": {"program": "PySCF 2.15.1, in Gaussian basis sets with density fitting. Elements beyond Kr have scalar-relativistic core potentials, and lighter ones no relativity.", "search": "The learned potential OrbMol-v2 searched each molecule's shapes, conformers and spins. It sought the path from random guesses with the bonds half made, and by drawing the free molecules together, and followed each saddle down on both sides. Isomers of one complex are taken to interconvert freely.", "structures": "The lowest few forms of each molecule and the lowest path's saddles were relaxed in ωB97X-D3(BJ), in def2-TZVP with def2-SVP on C and H. So were that path's intermediates, and the reactants' complex and the deepest one where the potential binds them by over 34 kJ/mol, in one whole spin. That functional also gave the harmonic vibrations (by finite differences), the dipoles, the Mayer bond orders and the Hirshfeld charges, whose free atoms are spherical, spin-restricted Hartree–Fock ones.", "energies": "Single points on those structures in def2-TZVPD, with no counterpoise correction. ωB97M-V is the main method, and each molecule has the spin that is lowest in it. Open shells are unrestricted, and so is a singlet saddle, pair's complex or molecule with a partly filled d shell, where ωB97X-D3(BJ) finds that lower. Those states were tested for stability only in that functional, from which the others start. The d⁰ molecules of Cr, Ru and Os were tested too, unless a doubt says otherwise, but are taken as open shells only where all four functionals prefer that by 8 kJ/mol or more, since exact exchange favours it. Other singlet molecules are restricted and untested. r²SCAN has no exact exchange, and usually puts barriers too low. Spin–orbit coupling is left out, but for the levels of free O, OH and halogen atoms, which are from separate first-order PBE0 runs in our DFT code.", "CCSD(T)": "On restricted Hartree–Fock orbitals with a frozen core, in def2-TZVPP, plus MP2's change on going to def2-QZVPP. It isn't extrapolated to a complete basis. Transition metals' outer s and p shells, and the d shells of Ga to Br and In to I, are correlated in these valence bases with no counterpoise correction, which overbinds their saddles and complexes (by up to 26 kJ/mol, or 39%, in a few tests in MP2).", "thermal_terms": "Ideal gases at 1 bar, of rigid rotors with unscaled harmonic vibrations, each in one conformer. The entropy of modes under about 100 cm⁻¹ is damped by Grimme's formula. All the methods share these terms.", "rates": "Transition-state theory from the free reactants over each saddle, with Eckart's tunnelling. That is in series with their meeting, as hard spheres 5 Å across, and with the products' parting, by detailed balance with such a meeting (or for a single product, with its falling apart at kT/h). They're forward rates, in the limit of high pressure, with any complex in a steady state. An error of 10 kJ/mol changes one eightfold at 300 °C. The shared entropies' error can be tenfold too, and isn't in the spread."}, "known_errors": ["Against measurements on small molecules, ωB97M-V missed three of our five marks. Its reaction enthalpies are off by 7 kJ/mol on average (8%) in 27 cases with no transition metal, which passed, and by 20 (24%) in 14 with one, which missed. Its 16 rates of abstraction are off threefold on average, which passed. Its 12 other rates are off twentyfold, and their changes between like cases by 106%, which missed. The worst are its only two of transition metals: Ti(NMe2)4 with NH3 is ten million times too slow, for no known reason, and Fe(CO)4 with H2, which changes spin, 20,000 times too fast. Its 20 activation energies are off by 7 kJ/mol (42%), which missed. In that order CCSD(T), which lacks that Ti case, is off by 6%, 16%, elevenfold, eightfold and 21%. Four more cases have no calculated rate. Nearly all the rates are of silanes and germanes, and none is of Mo, W, Ru, Rh or Ir, nor of an exchange between centres, a silylation, an addition to an oxo or a transfer of O.", "In 47 random cases with a rate, most of them small, a separate search from other random starts gave one over ten times higher in 1 (2%), by 300,000 times, and over ten times lower in 2.", "DFT refines only the potential's lowest saddle for a stage, unless that fails. "], "molecules": {"OsO4": {"spin": "singlet", "charges_e": ["Os +0.97"], "dipole_D": 0.0, "symmetry_number": 12}, "HCHO": {"spin": "singlet", "reacting_bonds": ["H–C 1.12 Å, order 0.94"], "dipole_D": 2.44, "symmetry_number": 2}, "OsO2(HCOO)(OH)": {"spin": "singlet", "reacting_bonds": ["H–O 0.97 Å, order 0.95", "C–O 1.20 Å, order 1.94"], "charges_e": ["Os +0.77", "C +0.19"], "dipole_D": 2.92, "symmetry_number": 1}}, "the_parted_bond_in_the_product": "H–C 3.47 Å, order 0.00", "reaction_enthalpy_at_298_K_kJ_mol": {"ωB97M-V": -194.3, "PW6B95-D3(BJ)": -157.7, "PBE0-D3(BJ)": -154.2, "r²SCAN-D4": -99.3, "CCSD(T)": -126.7, "range": "95.0 kJ/mol, 65% of their mean size", "signs": "agree"}, "of_which_zero_point_kJ_mol": 13.1, "reaction_entropy_at_298_K_J_mol_K": -134.8, "ωB97M-V_reaction_free_energy_at_1_bar_kJ_mol": {"100 °C": -143.7, "200 °C": -129.9, "300 °C": -116.2, "400 °C": -102.7}, "paths": [{"whole_spin": "singlet", "tries": 192, "path": "The lowest found. A lower one may exist.", "stages": [{"saddle_between": "the reactants' complex and the product, by descents in DFT", "imaginary_mode_cm-1": "1199i", "enthalpy_over_the_free_reactants_at_298_K_kJ_mol": {"ωB97M-V": 105.2, "PW6B95-D3(BJ)": 90.5, "PBE0-D3(BJ)": 78.9, "r²SCAN-D4": 64.9, "CCSD(T)": 102.0, "range": "40.3 kJ/mol, 46% of their mean size", "signs": "agree"}, "of_which_zero_point_kJ_mol": -3.4, "entropy_at_298_K_J_mol_K": -140.0, "parting": ["H–C 1.30 Å, order 0.55"], "forming": ["H–O 1.29 Å, order 0.40", "C–O 2.03 Å, order 0.28"], "charge_on_the_first_reactants_atoms_e": -0.11, "structure_Å": "Os 0.00 0.00 0.00; O -0.19 1.53 -0.80; O 1.26 -0.40 -1.17; O 0.60 0.19 1.56; O -1.36 -0.97 -0.20; C 1.04 1.86 -2.38; H 0.30 1.83 -3.21; H 1.26 0.68 -1.88; O 1.84 2.71 -2.19"}]}], "rates": {"°C": [100, 200, 300, 400], "log10_rate_constant_cm3_per_molecule_and_s": {"ωB97M-V": [-28.0, -24.9, -22.8, -21.3], "PW6B95-D3(BJ)": [-26.0, -23.3, -21.5, -20.2], "PBE0-D3(BJ)": [-24.3, -22.0, -20.4, -19.3], "r²SCAN-D4": [-22.4, -20.5, -19.2, -18.2], "CCSD(T)": [-27.6, -24.6, -22.6, -21.1], "range": [5.6, 4.4, 3.6, 3.1]}, "ωB97M-V_log10_chance_per_collision": [-18.6, -15.6, -13.6, -12.1], "ωB97M-V_limited_at_300_°C_by": "a saddle", "ωB97M-V_tunnelling_factor_at_the_highest_saddle": [2.9, 1.9, 1.5, 1.3]}, "doubts": ["A single product has to lose its energy in collisions, so at a reactor's low pressure the rate can be far lower, or the product may fall apart in another way."], "run_times": ["search over shapes, conformers and spins, with the learned potential OrbMol-v2, 3 runs (4 to 9 atoms): 11 to 65 s each on 4 vCPUs (AMD EPYC).", "ωB97X-D3(BJ) relaxations and vibrations, and single points in four functionals, in PySCF, 2 runs (5 atoms): 267 to 1,652 s each on 8 vCPUs (AMD EPYC, Intel Xeon).", "ωB97X-D3(BJ) relaxations and vibrations, and single points in four functionals, in PySCF (4 atoms): 22 s on 4 vCPUs (AMD EPYC).", "ωB97X-D3(BJ) relaxations and vibrations, and single points in four functionals, in PySCF (9 atoms): 1,387 s on 16 vCPUs (AMD EPYC).", "search for a reaction's path, with the learned potential OrbMol-v2, 2 runs (9 atoms): 102 to 178 s each on 16 vCPUs (Intel Xeon).", "ωB97X-D3(BJ) saddle search and vibrations, and single points in four functionals, in PySCF (9 atoms): 1,189 s on 8 vCPUs (AMD EPYC).", "CCSD(T) in a triple-zeta basis, and MP2 in that and a quadruple-zeta one, in PySCF, 2 runs (9 atoms): 690 to 1,143 s each on 16 vCPUs (AMD EPYC).", "CCSD(T) in a triple-zeta basis, and MP2 in that and a quadruple-zeta one, in PySCF (5 atoms): 226 s on 8 vCPUs (Intel Xeon).", "CCSD(T) in a triple-zeta basis, and MP2 in that and a quadruple-zeta one, in PySCF (4 atoms): 10 s on 4 vCPUs (AMD EPYC)."]}